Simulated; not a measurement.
{"solid": "MoBr2", "about": "A crystal that was tested as a rival to conductors in their atomic layer deposition. It may be unstable, or no solid at these temperatures. It was relaxed from a database's structure, with no shaking. No other forms were searched, so this needn't be the lowest or the usual one.", "method": "Plane-wave PAW DFT, with no Hubbard U or spin–orbit coupling. rev-vdW-DF2 made the structures, and the other functionals are single points on those. Each energy had a search for lower electronic states, and is extrapolated to no smearing. optB88-vdW is close kin to rev-vdW-DF2, so their agreement shows little, and RPBE has no dispersion, which leaves layered and molecular crystals strained or unbound. Every functional's thermal terms come from rev-vdW-DF2's harmonic phonons (by phonopy), at a fixed volume, with no electronic, magnetic or configurational entropy. Melting, sublimation and other changes of phase are ignored.", "lab_check": "This sort of solid hasn't been checked against measurements here.", "formation_in_eV_an_atom": {"from": "solid Mo and Br₂ as an ideal gas at 1 bar", "static_energy": {"rev-vdW-DF2": -0.869, "r²SCAN+rVV10": -0.988, "optB88-vdW": -0.929, "RPBE": -0.673}, "agreement_on_that": "The methods agree on the sign, and range over 0.31 eV an atom, or 36% of their mean.", "enthalpy_at_298_K": {"rev-vdW-DF2": -0.854, "r²SCAN+rVV10": -0.973, "optB88-vdW": -0.914, "RPBE": -0.658}, "free_energy_at_200_°C": {"rev-vdW-DF2": -0.586, "r²SCAN+rVV10": -0.705, "optB88-vdW": -0.646, "RPBE": -0.39}, "free_energy_at_300_°C": {"rev-vdW-DF2": -0.531, "r²SCAN+rVV10": -0.65, "optB88-vdW": -0.591, "RPBE": -0.335}, "free_energy_at_400_°C": {"rev-vdW-DF2": -0.477, "r²SCAN+rVV10": -0.596, "optB88-vdW": -0.537, "RPBE": -0.281}}, "in_rev-vdW-DF2": {"space_group": "Cmce (64)", "volume_in_Å³_an_atom": 28.97, "shortest_distances_in_Å": {"Br–Mo": 2.565, "Mo–Mo": 2.627}, "structure": {"cell": {"a_Å": 9.501, "b_Å": 9.501, "c_Å": 11.852, "alpha": 90.0, "beta": 90.0, "gamma": 77.124}, "fractional_positions": "Mo 0.9338 0.0662 0.8578; Mo 0.5662 0.4338 0.3578; Mo 0.4338 0.5662 0.6422; Mo 0.0662 0.9338 0.1422; Mo 0.1424 0.8576 0.9340; Mo 0.3576 0.6424 0.4340; Mo 0.6424 0.3576 0.5660; Mo 0.8576 0.1424 0.0660; Mo 0.6253 0.6253 0.5000; Mo 0.8747 0.8747 0.0000; Mo 0.3747 0.3747 0.5000; Mo 0.1253 0.1253 0.0000; Br 0.3532 0.6468 0.8531; Br 0.1468 0.8532 0.3531; Br 0.8532 0.1468 0.6469; Br 0.6468 0.3532 0.1469; Br 0.7980 0.7980 0.5000; Br 0.7020 0.7020 0.0000; Br 0.2020 0.2020 0.5000; Br 0.2980 0.2980 0.0000; Br 0.6679 0.0833 0.9237; Br 0.8321 0.4167 0.4237; Br 0.4167 0.8321 0.5763; Br 0.0833 0.6679 0.0763; Br 0.0475 0.2004 0.2077; Br 0.4525 0.2996 0.7077; Br 0.2996 0.4525 0.2923; Br 0.2004 0.0475 0.7923; Br 0.9525 0.7996 0.7923; Br 0.5475 0.7004 0.2923; Br 0.7004 0.5475 0.7077; Br 0.7996 0.9525 0.2077; Br 0.9167 0.3321 0.9237; Br 0.5833 0.1679 0.4237; Br 0.1679 0.5833 0.5763; Br 0.3321 0.9167 0.0763"}, "phonons": {"atoms_in_the_supercell": 36, "highest_in_cm⁻¹_with_no_LO–TO_splitting": 323, "zero_point_energy_in_eV_an_atom": 0.03, "entropy_at_298_K_in_J/K_a_mole_of_formula_units": 109.5}}, "Kohn–Sham_gap_in_eV_on_the_k-mesh,_which_can_miss_the_band_edges_or_a_crossing": {"rev-vdW-DF2": 2.14, "r²SCAN+rVV10": 2.46, "optB88-vdW": 2.16, "RPBE": 2.19}, "run_times": ["rev-vdW-DF2 relaxation of a crystal (36 atoms): 15 s on 16 vCPUs (AMD EPYC).", "rev-vdW-DF2 single point, with a search for lower electronic states (36 atoms): 25 s on 16 vCPUs (AMD EPYC).", "r²SCAN+rVV10 single point, with a search for lower electronic states (36 atoms): 80 s on 16 vCPUs (AMD EPYC).", "optB88-vdW single point, with a search for lower electronic states (36 atoms): 30 s on 16 vCPUs (AMD EPYC).", "RPBE single point, with a search for lower electronic states (36 atoms): 22 s on 16 vCPUs (AMD EPYC).", "rev-vdW-DF2 forces for phonopy's finite displacements, in the DFT code (36 atoms): 148 s on 16 vCPUs (AMD EPYC)."]}